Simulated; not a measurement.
{"formula": "Lu3BiO3", "space_group": "C2/m", "property": "quasiparticle band gap", "method": {"name": "G₀W₀ from HSE06 with the DFT code's correction for the incomplete basis and the self-energy's off-diagonal terms, without phonons or spin–orbit coupling, but for the values that name the coupling", "program": "The DFT code, with the basis correction and the off-diagonal terms from", "known_error": "In our tests on 2 compounds of Lu, G₀W₀ from HSE06 with the basis correction and the self-energy's diagonal alone lay from 0.04 eV above to 0.23 eV above the 2 measured optical gaps, which excitons can lower, and differed from them by 4% in the median. Spin–orbit coupling was left out of those tests. This record also has the off-diagonal terms, which usually narrow the gaps of Lu's oxides. With them, we have no test against measurement on like compounds. In our tests on nine simple compounds of Tl, Pb or Bi, with an extrapolated basis, G₀W₀ from r²SCAN was 0.3 eV too wide on average with spin–orbit coupling, and a start from HSE06 adds about 0.25 eV."}, "notes": ["For the gap with spin–orbit coupling, each band edge is moved as the coupling moves it in r²SCAN.", "r²SCAN puts lutetium's filled 4f level too high, so the change that the coupling makes there may be far too large.", "Coordinates of k are in the reciprocal axes of the conventional cell."], "structure": {"cell": {"a": 12.823, "b": 3.799, "c": 11.508, "beta": 118.26}, "sites": [["Lu", "4i", 0.1221, 0, 0.4412], ["Lu", "4i", 0.129, 0, 0.9038], ["Lu", "4i", 0.3454, 0, 0.7956], ["Bi", "4i", 0.3824, 0, 0.3198], ["O", "4i", 0.0618, 0, 0.1873], ["O", "4i", 0.3109, 0, 0.5927], ["O", "4i", 0.3372, 0, 0.9855]], "relaxed_in": "r²SCAN", "starting_structure": "a guess, made by putting other elements into another crystal's structure, and relaxing or resizing it with learned potentials"}, "values": {"band_gap_eV": 0.92, "gap_type": "indirect", "valence_top_at": "zone-boundary point k = (0, 0, 0.5)", "conduction_bottom_at": "zone-boundary point k = (0.5, 0.5, −0.5)", "least_direct_gap_eV": 1.24, "least_direct_gap_at": "Γ", "numerical_error_eV": 0.26, "quasiparticle_weight_at_valence_top": 0.79, "quasiparticle_weight_at_conduction_bottom": 0.78, "gap_between_the_same_states_in_HSE06_eV": 0.51, "gap_between_the_same_states_with_bare_exchange_eV": 5.0, "band_gap_with_spin_orbit_eV": 0.91, "least_direct_gap_with_spin_orbit_eV": 1.17}, "ground_state": {"method": "r²SCAN", "program": "dft", "energy_above_hull_meV_per_atom": 45, "band_gap_eV": 0.28, "band_gap_with_spin_orbit_eV": 0.27, "magnetic_order": "none"}, "notes_on_the_results": {"notes": ["On 30 k-points, with the screening and the empty bands cut off at 100 eV, G₀W₀'s gap is an unconverged 0.76 eV between the two states that form the edges with the basis correction, but before the bands mix. Extrapolating the mesh, from 15 and 30 points, changes that by +0.04 eV. The DFT code's own correction for the incomplete basis, taken from two further runs on that finer mesh, one without it and one with it and with the program's own choice of bands and screening cutoff, changes it by +0.11 eV. The self-energy's off-diagonal terms, which let the bands mix, are from one more run on that mesh, and change the gap by 0.00 eV. An edge lies between the mesh's points, where the correction is interpolated. The numerical error is about ±0.26 eV, mostly from the basis. The basis's share of that error isn't measured for this crystal, but is taken as 40% of the correction, and at least 0.25 eV. That of the mixing isn't estimated, and is left out.", "Where HSE06 mixes Lu's filled 4f levels into the valence top, the off-diagonal terms can undo part of that and raise the top, though no second code has checked by how much.", "The weights Z, the gaps between the same states and any remark on the bands' order are for the states before they mix.", "The compact f levels of Lu converge very slowly with the basis in GW, so where they form a band edge, the gap rests on the DFT code's correction for that basis, and may be off by a few tenths of an eV. Its accuracy isn't established for Lu, where the error may be larger.", "Spin–orbit coupling changes r²SCAN's gap by under 0.02 eV.", "With the coupling, r²SCAN's least direct gap is 0.64 eV. Its bands are taken not to be inverted, since the states on the gap's two sides don't exchange their weights on the elements.", "The quasiparticle equation is linearised, but for the off-diagonal terms' effect, which is the difference between its roots with and without them. The weights Z are from the runs without the basis correction.", "The DFT code gives the quasiparticle levels and their correction for the basis, and our own scripts extrapolate them in k-points and interpolate them onto a denser mesh of k-points."]}, "run_times": {"this_property": ["G₀W₀@HSE06 quasiparticle energies with their ground state (14 atoms, 15 k-points, 669 bands, 100 eV screening cutoff): 71 s on 16 vCPUs (Intel Xeon).", "G₀W₀@HSE06 quasiparticle energies with their ground state (14 atoms, 30 k-points, 669 bands, 100 eV screening cutoff): 70 s on 60 vCPUs (Intel Xeon).", "r²SCAN single point with band energies, 3 runs (14 atoms): from 30 s (108 k-points, bands at 1 k-point) to 37 s (108 k-points, bands at 9 k-points) on 4 vCPUs (AMD EPYC), summing to 1.7 min.", "G₀W₀@HSE06 quasiparticle energies without the basis correction, with their ground state (14 atoms, 30 k-points, 669 bands, 100 eV screening cutoff): 3.4 min on 4 vCPUs (Intel Xeon).", "G₀W₀@HSE06 quasiparticle energies with the basis correction, with their ground state (14 atoms, 30 k-points, 462 bands, 100 eV screening cutoff): 4.5 min on 4 vCPUs (Intel Xeon).", "G₀W₀@HSE06 quasiparticle energies with the basis correction and off-diagonal terms, with their ground state (14 atoms, 30 k-points, 462 bands, 100 eV screening cutoff): 8.2 min on 4 vCPUs (Intel Xeon).", "r²SCAN+SOC single point with band energies, 2 runs (14 atoms, 80 k-points): 33 s (bands at 9 k-points) and 52 s (with a search for the band edges over many further k-points) on 16 vCPUs (Intel Xeon).", "Together these used 3.0 vCPU-hours."]}}